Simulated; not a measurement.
{"material": "I-42d AgAlS₂(110) on P-3m1 HfS₂(0001)", "family": "junctions of semiconductors and insulators", "design": {"substrate": "HfS2", "film": "AgAlS2", "fit": 1}, "method": "One abrupt interface between two stoichiometric slabs in vacuum, at 0 K, with the film strained to the substrate. Indices are on the axes of each space group's standard setting. Each crystal was relaxed beforehand in r²SCAN+rVV10 in VASP. The learned potential PET-MAD ranked its faces and endings, and with D3 chose the arrangement, and but for magnetic metals and some other magnets set the film's thinning and inner displacements and each slab's far face, which DFT holds as they are. r²SCAN+rVV10 in our DFT code (PAW, 480 eV, dipole correction) relaxed up to 6 Å on each side of the interface, and the same atoms of each slab alone, for up to three pairs of endings. The values are those of the pair with the highest work of separation less the cost of its two cuts, which is the potential's less what the bare slabs gain in DFT. Band edges are those of the unstrained bulk crystals in HSE06, plus any spin–orbit shift from r²SCAN in VASP, lined up by the atoms' potentials in each slab's middle, and followed to the interface along any field there.", "check_against_measurements": {"summary": "The valence offsets were compared with published measurements on 103 pairs, whatever face was measured, and the conduction offsets on 40, many of them derived from measured gaps. They were 0.91 and 0.93 eV off (root mean square). Half of the valence offsets were within 0.38 eV, but 19 missed by over 1 eV, and the worst by 3.9 eV. Sorted afterwards, those with a face that is said to be made neutral by a partly filled plane, or with a warning of a field, did no better than predicting no change, and those with a gap of over 6 eV were about 1.2 eV off. The work and the dipole are unchecked. About a fifth of the library was added after this comparison: most of its magnets, ordered alloys and semimetals, every crystal of over 24 atoms, and those with Pr, Nd or a noble gas.", "properties": {"valence offset": {"bar": "missed, with a mean error in a change of 0.92 eV, against a bar of 0.35 and 1.76 for predicting no change", "least_change_taken_as_resolved": "0.95 eV"}, "conduction offset": {"bar": "missed, with a mean error in a change of 0.70 eV, against a bar of 0.35 and 1.42 for predicting no change", "least_change_taken_as_resolved": "0.95 eV"}}}, "known_limit": "Our DFT code often warns that a k-mesh, which is shifted off Γ, lacks the crystal's symmetry. For 107 bulk crystals with that warning, the HSE06 gaps were within 0.1 eV of VASP's. Its effect on the slabs is untested.", "warnings": ["Nothing tests how far the two crystals would react in time, or whether this interface could be grown. Other faces, endings or oxygen contents can give very different values."], "substrate": {"formula": "HfS2", "space_group": "P-3m1", "lattice_lengths_A": [3.63, 3.63, 5.885], "face": "(0001)", "cells_in_the_ending": 1, "outer_planes_before_relaxing": "S, Hf at 1.4 Å, S at 2.9 Å", "on_the_relaxed_bare_face": "each element's outermost atom lies at a depth of 0.0 Å for S and 1.4 Å for Hf", "hse06_gap_eV": 1.85, "r2scan_rvv10_gap_without_spin_orbit_coupling_eV": 1.33, "spin_orbit_coupling_included": true, "bare_ionisation_energy_eV": 6.81, "bare_electron_affinity_eV": 4.96}, "film": {"formula": "AgAlS2", "space_group": "I-42d", "lattice_lengths_A": [5.707, 5.707, 10.278], "face": "(110)", "cells_in_the_ending": 1, "outer_planes_before_relaxing": "AgAlS, S at 0.4 Å, AgAlS at 2.1 Å, S at 2.4 Å", "on_the_relaxed_bare_face": "each element's outermost atom lies at a depth of 0.0 Å for S, 1.1 Å for Ag and 1.1 Å for Al", "note": "The lattice lengths are the unstrained crystal's, and the bare levels the strained film's.", "hse06_gap_eV": 3.19, "r2scan_rvv10_gap_without_spin_orbit_coupling_eV": 2.51, "spin_orbit_coupling_included": true, "bare_ionisation_energy_eV": 6.88, "bare_electron_affinity_eV": 3.69}, "fit": "2 cells of AgAlS₂(110) on 7 of HfS₂(0001), with [1-11] along [1-100], in 79.9 Å² and 156 atoms; the film is strained by +0.2% and −3.9% in the plane and +1.9% along its normal", "values": {"valence_offset_eV": -0.07, "conduction_offset_eV": 1.27, "work_of_separation_J_per_m2": 0.21, "shortest_distance_across_A": 3.34, "interface_dipole_eV": -0.0, "alignment": "between types I and II, as the two valence edges are nearly level"}, "standard_errors": {}, "definitions": {"valence_offset_eV": "The film's valence edge less the substrate's.", "conduction_offset_eV": "The film's conduction edge less the substrate's.", "work_of_separation_J_per_m2": "The energy to part the interface into two relaxed slabs, with the film still strained.", "shortest_distance_across_A": "The shortest distance between an atom of the substrate and one of the film.", "interface_dipole_eV": "How far joining raises the film's levels against the substrate's, from where a common vacuum level puts them."}, "search": ["the learned potential PET-MAD, with D3's dispersion, relaxed 32 placings, and has a work of separation of 0.23 J/m² for this one", "HfS₂ ends, before relaxing and in one cell of its face, in S, Hf at 1.4 Å, S at 2.9 Å", "AgAlS₂ ends, before relaxing and in one cell of its face, in AgAlS, S at 0.4 Å, AgAlS at 2.1 Å, S at 2.4 Å"], "other_endings": [], "bonding": "shortest distance across 3.34 Å (S–S, the film's atom first); contacts within 1.17 times their covalent radii and 0.7 Å of both atoms' shortest: none", "structure": {"cell_A": [[0.0, 6.287, 0.0], [-12.704, -3.144, 0.0], [0.0, 0.0, 56.0]], "symbols": "S Hf S S Hf S S Hf S S Hf S S Hf S S Hf S S Hf S S Hf S S Hf S S Hf S S Hf S S Hf S S Hf S S Hf S S Hf S S Hf S S Hf S S Hf S S Hf S S Hf S S Hf S S Hf S S Hf S S Hf S S Hf S S Hf S S Hf S S Hf S S Ag Al S S Ag Al S S Ag Al S S Ag Al S S Ag Al S S Ag Al S S Ag Al S S Ag Al S S Ag Al S S Ag Al S S Ag Al S S Ag Al S S Ag Al S S Ag Al S S Ag Al S S Ag Al S S Ag Al S S Ag Al S", "substrate_atoms": 84, "positions_from_the_learned_potential_A": [[-9.08, 1.04, 7.6], [-10.89, -0.01, 9.03], [-10.89, 2.09, 10.47], [-9.07, 1.05, 13.48], [-10.89, -0.0, 14.91], [-10.89, 2.1, 16.35], [-9.07, 1.05, 19.36], [-10.89, -0.0, 20.8], [-10.89, 2.1, 22.23], [-9.08, 1.06, 25.26], [-10.87, -0.0, 26.72], [-10.87, 2.1, 28.17], [-5.45, 1.04, 7.6], [-7.27, -0.01, 9.03], [-7.26, 2.09, 10.47], [-5.44, 1.05, 13.48], [-7.26, -0.0, 14.91], [-7.26, 2.1, 16.35], [-5.44, 1.05, 19.36], [-7.26, -0.0, 20.8], [-7.26, 2.1, 22.23], [-5.43, 1.05, 25.2], [-7.23, 0.0, 26.65], [-7.21, 2.1, 28.11], [-7.26, 4.18, 7.6], [-9.08, 3.13, 9.03], [-9.08, -1.06, 10.47], [-7.26, 4.19, 13.48], [-9.07, 3.14, 14.91], [-9.07, -1.05, 16.35], [-7.26, 4.19, 19.36], [-9.07, 3.14, 20.8], [-9.07, -1.05, 22.23], [-7.26, 4.19, 25.24], [-9.05, 3.14, 26.71], [-9.02, -1.04, 28.13], [-1.82, 1.04, 7.6], [-3.64, -0.01, 9.03], [-3.63, 2.09, 10.47], [-1.81, 1.05, 13.48], [-3.63, -0.0, 14.91], [-3.63, 2.1, 16.35], [-1.81, 1.05, 19.36], [-3.63, -0.0, 20.8], [-3.63, 2.1, 22.23], [-1.77, 1.03, 25.22], [-3.61, -0.01, 26.63], [-3.61, 2.08, 28.06], [-3.63, 4.18, 7.6], [-5.45, 3.13, 9.03], [-5.45, -1.06, 10.47], [-3.63, 4.19, 13.48], [-5.44, 3.14, 14.91], [-5.44, -1.05, 16.35], [-3.63, 4.19, 19.36], [-5.44, 3.14, 20.8], [-5.44, -1.05, 22.23], [-3.6, 4.18, 25.2], [-5.42, 3.15, 26.64], [-5.42, -1.04, 28.08], [-10.89, -2.1, 7.6], [-0.01, 6.27, 9.03], [-0.0, 2.09, 10.47], [-10.89, -2.1, 13.48], [0.0, 0.0, 14.91], [-0.0, 2.1, 16.35], [-10.89, -2.1, 19.36], [0.0, 0.0, 20.8], [-0.0, 2.1, 22.23], [-10.86, -2.09, 25.28], [-12.68, 3.14, 26.7], [-0.01, 2.1, 28.12], [-0.0, 4.18, 7.6], [-1.82, 3.13, 9.03], [-1.82, 5.23, 10.47], [-0.0, 4.19, 13.48], [-1.81, 3.14, 14.91], [-1.81, 5.24, 16.35], [-0.0, 4.19, 19.36], [-1.81, 3.14, 20.8], [-1.81, 5.24, 22.23], [-12.66, 1.05, 25.26], [-1.8, 3.13, 26.64], [-1.81, 5.22, 28.09], [-1.61, 5.82, 48.4], [-5.81, 1.51, 47.38], [-2.43, 4.16, 47.33], [-4.56, 3.7, 47.69], [-1.36, 2.79, 45.94], [-2.12, 0.31, 46.04], [-11.8, -0.2, 45.81], [-4.65, 0.31, 45.54], [-4.78, 3.49, 43.9], [-2.28, 3.68, 43.74], [-5.41, 1.36, 43.71], [-1.3, -0.27, 43.59], [-4.46, 0.48, 41.88], [-11.77, -0.28, 41.64], [-2.23, 0.56, 41.69], [-1.58, 2.69, 41.51], [-1.57, 5.83, 39.8], [-5.42, 1.3, 39.67], [-2.23, 3.71, 39.61], [-4.46, 3.63, 39.43], [-1.28, 2.84, 37.76], [-2.25, 0.51, 37.53], [-11.75, -0.22, 37.58], [-4.75, 0.33, 37.39], [-4.8, 3.5, 35.64], [-2.29, 3.66, 35.6], [-5.43, 1.36, 35.51], [-1.3, -0.29, 35.31], [-4.47, 0.42, 33.72], [-5.24, 4.33, 33.15], [-2.23, 0.62, 33.46], [-1.5, 2.74, 33.34], [-1.74, -0.37, 31.52], [-5.65, 1.54, 31.8], [-2.68, 3.96, 31.9], [-4.52, 3.52, 30.92], [-7.97, 1.11, 48.4], [-12.16, 3.08, 47.38], [-8.78, -0.55, 47.33], [-10.91, -1.01, 47.69], [-7.71, 4.36, 45.94], [-8.48, 1.88, 46.04], [-5.45, 4.51, 45.81], [-11.01, 1.88, 45.54], [-11.14, -1.22, 43.9], [-8.63, -1.04, 43.74], [-11.76, 2.93, 43.71], [-7.66, 1.3, 43.59], [-10.81, 2.05, 41.88], [-5.42, 4.44, 41.64], [-8.58, 2.14, 41.69], [-7.93, 4.26, 41.51], [-7.93, 1.12, 39.8], [-11.77, 2.87, 39.67], [-8.58, -1.01, 39.61], [-10.81, -1.09, 39.43], [-7.64, -1.88, 37.76], [-8.6, 2.08, 37.53], [-5.4, 4.49, 37.58], [-11.11, 1.9, 37.39], [-11.14, -1.22, 35.65], [-8.62, -1.08, 35.58], [-11.77, 2.92, 35.51], [-7.66, 1.27, 35.31], [-10.82, 1.98, 33.72], [-11.6, -0.41, 33.19], [-8.59, 2.17, 33.44], [-7.85, 4.29, 33.31], [-8.1, 1.17, 31.5], [-11.99, 3.09, 31.79], [-9.04, -0.78, 31.88], [-10.9, -1.18, 30.93]], "relaxed_positions_A": [[-9.08, 1.04, 7.6], [-10.89, -0.01, 9.03], [-10.89, 2.09, 10.47], [-9.07, 1.05, 13.48], [-10.89, 0.0, 14.91], [-10.89, 2.1, 16.35], [-9.07, 1.05, 19.36], [-10.89, 0.0, 20.8], [-10.89, 2.1, 22.23], [-9.07, 1.05, 25.25], [-10.87, -0.0, 26.71], [-10.87, 2.1, 28.15], [-5.45, 1.04, 7.6], [-7.27, -0.01, 9.03], [-7.26, 2.09, 10.47], [-5.44, 1.05, 13.48], [-7.26, 0.0, 14.91], [-7.26, 2.1, 16.35], [-5.44, 1.05, 19.36], [-7.26, 0.0, 20.8], [-7.26, 2.1, 22.23], [-5.43, 1.05, 25.19], [-7.23, 0.0, 26.64], [-7.21, 2.09, 28.1], [-7.26, 4.18, 7.6], [-9.08, 3.13, 9.03], [-9.08, -1.06, 10.47], [-7.26, 4.19, 13.48], [-9.07, 3.14, 14.91], [-9.07, -1.05, 16.35], [-7.26, 4.19, 19.36], [-9.07, 3.14, 20.8], [-9.07, -1.05, 22.23], [-7.26, 4.18, 25.22], [-9.05, 3.14, 26.7], [-9.02, -1.04, 28.11], [-1.82, 1.04, 7.6], [-3.64, -0.01, 9.03], [-3.63, 2.09, 10.47], [-1.81, 1.05, 13.48], [-3.63, 0.0, 14.91], [-3.63, 2.1, 16.35], [-1.81, 1.05, 19.36], [-3.63, 0.0, 20.8], [-3.63, 2.1, 22.23], [-1.77, 1.03, 25.2], [-3.61, -0.01, 26.62], [-3.6, 2.08, 28.05], [-3.63, 4.18, 7.6], [-5.45, 3.13, 9.03], [-5.45, -1.06, 10.47], [-3.63, 4.19, 13.48], [-5.44, 3.14, 14.91], [-5.44, -1.05, 16.35], [-3.63, 4.19, 19.36], [-5.44, 3.14, 20.8], [-5.44, -1.05, 22.23], [-3.61, 4.18, 25.19], [-5.42, 3.14, 26.63], [-5.41, -1.04, 28.07], [-10.89, -2.1, 7.6], [-0.01, 6.27, 9.03], [-0.0, 2.09, 10.47], [-10.89, -2.1, 13.48], [0.0, 0.0, 14.91], [0.0, 2.1, 16.35], [-10.89, -2.1, 19.36], [0.0, 0.0, 20.8], [0.0, 2.1, 22.23], [-10.86, -2.1, 25.27], [-12.68, 3.14, 26.69], [-0.01, 2.09, 28.11], [-0.0, 4.18, 7.6], [-1.82, 3.13, 9.03], [-1.82, 5.23, 10.47], [0.0, 4.19, 13.48], [-1.81, 3.14, 14.91], [-1.81, 5.24, 16.35], [0.0, 4.19, 19.36], [-1.81, 3.14, 20.8], [-1.81, 5.24, 22.23], [-12.66, 1.05, 25.24], [-1.8, 3.13, 26.62], [-1.81, 5.22, 28.08], [-1.62, 5.82, 48.43], [-5.82, 1.51, 47.4], [-2.44, 4.17, 47.35], [-4.57, 3.71, 47.71], [-1.36, 2.79, 45.96], [-2.13, 0.31, 46.06], [-11.81, -0.2, 45.84], [-4.66, 0.31, 45.56], [-4.79, 3.5, 43.93], [-2.29, 3.68, 43.76], [-5.42, 1.37, 43.73], [-1.31, -0.27, 43.61], [-4.47, 0.48, 41.9], [-11.78, -0.28, 41.66], [-2.23, 0.57, 41.71], [-1.59, 2.69, 41.53], [-1.58, 5.83, 39.82], [-5.43, 1.3, 39.69], [-2.23, 3.71, 39.63], [-4.47, 3.63, 39.45], [-1.29, 2.84, 37.79], [-2.26, 0.51, 37.55], [-11.76, -0.22, 37.6], [-4.76, 0.33, 37.42], [-4.83, 3.51, 35.65], [-2.32, 3.65, 35.63], [-5.43, 1.36, 35.54], [-1.31, -0.3, 35.32], [-4.46, 0.42, 33.74], [-5.24, 4.33, 33.15], [-2.23, 0.63, 33.48], [-1.49, 2.74, 33.36], [-1.75, -0.36, 31.53], [-5.65, 1.55, 31.83], [-2.67, 3.96, 31.92], [-4.51, 3.53, 30.92], [-7.98, 1.11, 48.43], [-12.17, 3.08, 47.4], [-8.79, -0.55, 47.35], [-10.92, -1.01, 47.71], [-7.72, 4.36, 45.96], [-8.48, 1.88, 46.06], [-5.46, 4.52, 45.84], [-11.01, 1.88, 45.56], [-11.14, -1.22, 43.93], [-8.64, -1.04, 43.76], [-11.77, 2.94, 43.73], [-7.67, 1.3, 43.61], [-10.82, 2.05, 41.9], [-5.43, 4.44, 41.66], [-8.59, 2.14, 41.71], [-7.94, 4.26, 41.53], [-7.93, 1.12, 39.82], [-11.78, 2.87, 39.69], [-8.59, -1.01, 39.63], [-10.82, -1.09, 39.45], [-7.64, -1.88, 37.79], [-8.61, 2.08, 37.55], [-5.41, 4.5, 37.6], [-11.11, 1.91, 37.42], [-11.16, -1.22, 35.66], [-8.65, -1.08, 35.61], [-11.78, 2.92, 35.53], [-7.66, 1.26, 35.32], [-10.81, 1.98, 33.74], [-11.6, -0.41, 33.18], [-8.59, 2.17, 33.47], [-7.84, 4.29, 33.33], [-8.1, 1.18, 31.51], [-12.0, 3.11, 31.83], [-9.03, -0.78, 31.91], [-10.89, -1.18, 30.94]], "largest_force_eV_per_A": 0.019}, "run_times": ["structure search with the learned potential PET-MAD and D3 (156 atoms): 266 s on 16 vCPUs (AMD EPYC).", "r²SCAN+rVV10 potentials and edges of a bulk crystal in our DFT code, 2 runs (3 to 8 atoms): 5 s each on 16 vCPUs (AMD EPYC).", "HSE06 band edges of a bulk crystal in our DFT code, 2 runs (3 to 8 atoms): 8 to 9 s each on 16 vCPUs (AMD EPYC).", "r²SCAN+rVV10 relaxation of a slab in our DFT code, 3 runs (72 to 156 atoms): 51 to 347 s each on 16 vCPUs (AMD EPYC).", "r²SCAN+rVV10 single point of a slab in our DFT code, 3 runs (72 to 156 atoms): 42 to 174 s each on 16 vCPUs (AMD EPYC)."]}